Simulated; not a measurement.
{"series": "Thermal ALD on ZrSi₂(021) from ZrF4", "what_changes": "the co-reactant", "about": "These values are gathered from the members' own records, and the series may have further members that aren't given here. A pair of members is compared in the methods that have both. The methods disagree on it if two put it in opposite orders, each by more than any stated margin, and it's otherwise too close to tell if one is within that margin. Signs are counted likewise. A percentage is null where the mean size is within the margin. Agreement between methods doesn't show that they're right.", "quantities": [{"quantity": "the lowest temperature at which the film grows, limited or not, in K", "methods_and_checks": ["Our own mean-field simulations of thermal ALD on one face of the film, every 25 °C from 50 to 650 °C, with rate constants from plane-wave DFT: rev-vdW-DF2's structures and vibrations, and each functional's single points. The model has only the film's own surface and buries free carbon only where a quantity says so, so it can miss the decomposition that ends a real window. It assumes that by-products never return, so that an uphill cycle can run, that a dose of Si or B limits itself, and that just one layer of a compound film can react in a cycle, and mixes freely. It also assumes that H and a co-reactant's own species don't crowd the precursor's, though in DFT's layers they do. Many windows rest on that, so a note gives rev-vdW-DF2's value with shared crowding where it differs. Each cycle has its own list of steps, whose choice can change a carbon-bearing precursor's growth hundreds of times, and decide whether there is any. A full layer can jam, since a step's products need their whole size in it, which can give a false lack of growth. Growth can be very sensitive to those sizes: making one residue 7% smaller cut one cycle's a hundredfold, and giving fragments that differ only in H their own sizes, in place of one, moved some onsets by over 200 K, in several functionals alike. Growth counts as the film's where it's near its composition, the precursor doesn't go on depositing with its residues, and no one foreign solid stays favoured, with over one atom a nm² of its foreign elements on the face, through all the doses (in unlimited growth, the precursor's) of the last cycle, or of most of the last ones where they swing. One usually is after some dose, so a real film may be impure. Growth doesn't count as self-limited where a longer dose of the precursor, or of a co-reactant with Al or Zn, was found to raise the deposit steeply, to several layers. All four functionals put every checked deposition from a halide, a carbonyl or RuO4 too far uphill, by about half of its enthalpy's mean size, so a lack of growth, or etching, may be false even where they agree. This model missed our pass mark against published processes (70% of each outcome right, and temperatures within 50 K, better than guessing their median and 75% in order). So did an earlier version, whose cases guided its changes. It ran at its own doses, on flat faces, and is fitted to no case, but wasn't built blind to any. Growth counted, self-limited or not, at any temperature that the paper tried, unless one foreign solid stayed favoured. The figures are rev-vdW-DF2's. Its new cases are too few for a pass. Of 6 processes that grew the metal, it grew it in 3, but all of those are just old cases with one more dose. In 6 that grew an oxide or a nitride, it grew no metal, but nothing else either. For 7 precursors, its temperatures of decomposition were a mean 219 K from the published ones (42% of the absolute temperature; +162 K with its sign), or 120 K (23%; +40 K) if their carbon can become graphite, against 85 K for guessing their median. Many of the published ones are only upper bounds, and one is disputed. On the old cases, which are no test of the changes, it grew the metal in 19 of the 24 that did (RPBE in 4, and rev-vdW-DF2 in 2 if every adsorbate crowds every other), and wrongly in 3 of the 11 that didn't. It was off by 78 K (16%; +58 K) in 18 lowest reported temperatures of growth, against 47 K for guessing, and by 267 K (50%; +255 K) in 8 of decomposition, or 126 K (24%; +37 K) with graphite, against 86 K. Temperatures outside 50 to 650 °C count as those ends, and without graphite 9 of the 15 precursors didn't decompose below 650 °C. Most of the processes that grew the metal burn the ligands of Ru, Rh or Ir, and none confirms the model's growth from a chloride, or of a silicide or an aluminide. The model also missed our pass mark on published processes for Co, Cu, Ni, Pt, W and four nitrides, with no silicide or aluminide among them. They were listed beforehand, but the model was then changed after runs on closely related cycles, and a few weren't calculated. In rev-vdW-DF2 it grew the metal in 13 of 15 that did (7 if every adsorbate crowds every other, and 4 in RPBE), though two of those were only a Cu precursor's own decomposition. The count stayed at 13 until more of nitrogen's steps were added, which made it 14, but that came after these results had been seen, so the gain is no test. It grew the metal in just 2 of 12 more that had been set aside as poorer tests. It grew a conducting nitride in 2 of 10 that did, and only from 450 °C. Of 28 that gave an oxide, another nitride or nothing, it wrongly grew the conductor in 11 (4 with that crowding), and nothing in 14. With O₂ or O₃ as the only co-reactant, all 12 processes of Co, Cu, Ni and W really gave oxides, but it gave the metal in 7. It was off by a mean 122 K (23% of the absolute temperature; +89 K with its sign) in 11 lowest reported temperatures of growth, most of all on the nitrides, against 79 K for guessing their median. In 11 temperatures of decomposition, many only bounds and none on Cu or Ni, it was off by 264 K (51%; +264 K), or 135 K (26%; +84 K) with graphite, against 66 K. Those figures count as 650 °C the 2 that didn't grow below that, and the 7 that didn't decompose (1 with graphite)."], "members": [{"member": "Si2Cl6 and then H2", "note": "None up to 923 K in rev-vdW-DF2, r²SCAN+rVV10, optB88-vdW and RPBE. In rev-vdW-DF2 ZrF4's dose is over 10,000 times its vapour pressure at 50 to 225 °C, so it would probably just condense there. The model doesn't let it, so any growth there may be false."}, {"member": "Si2H6", "note": "None up to 923 K in RPBE. With shared crowding, 823 K. In rev-vdW-DF2 ZrF4's dose is over 10,000 times its vapour pressure at 50 to 225 °C, so it would probably just condense there. The model doesn't let it, so any growth there may be false.", "rev-vdW-DF2": 598.0, "r²SCAN+rVV10": 623.0, "optB88-vdW": 598.0}, {"member": "Si3H8", "note": "None up to 923 K in RPBE. With shared crowding, 773 K. In rev-vdW-DF2 ZrF4's dose is over 10,000 times its vapour pressure at 50 to 225 °C, so it would probably just condense there. The model doesn't let it, so any growth there may be false.", "rev-vdW-DF2": 598.0, "r²SCAN+rVV10": 623.0, "optB88-vdW": 598.0}, {"member": "SiCl4 and then H2", "note": "None up to 923 K in rev-vdW-DF2, r²SCAN+rVV10, optB88-vdW and RPBE. In rev-vdW-DF2 ZrF4's dose is over 10,000 times its vapour pressure at 50 to 225 °C, so it would probably just condense there. The model doesn't let it, so any growth there may be false."}, {"member": "SiH2Cl2", "note": "None up to 923 K in optB88-vdW and RPBE. With shared crowding, none. In rev-vdW-DF2 ZrF4's dose is over 10,000 times its vapour pressure at 50 to 225 °C, so it would probably just condense there. The model doesn't let it, so any growth there may be false.", "rev-vdW-DF2": 723.0}, {"member": "SiH2I2", "note": "None up to 923 K in RPBE. With shared crowding, 898 K. In rev-vdW-DF2 ZrF4's dose is over 10,000 times its vapour pressure at 50 to 225 °C, so it would probably just condense there. The model doesn't let it, so any growth there may be false.", "rev-vdW-DF2": 823.0, "r²SCAN+rVV10": 648.0, "optB88-vdW": 623.0}, {"member": "SiH3CH3", "note": "None up to 923 K in rev-vdW-DF2, r²SCAN+rVV10, optB88-vdW and RPBE. With shared crowding, 773 K. The cycles already deposit from 823 K in rev-vdW-DF2 (solid C), 873 K in r²SCAN+rVV10 (solid C), 798 K in optB88-vdW (solid C) and 898 K in RPBE (solid C), and only the favouring of that solid keeps this from counting. How much of it would form wasn't calculated. ZrF3 leaves as fast as its vapour pressure in the model allows at 525 °C in r²SCAN+rVV10. That rate is an upper bound, and the pressure can be several powers of ten off, so any etching, onset or end of growth there is unsure. In rev-vdW-DF2 ZrF4's dose is over 10,000 times its vapour pressure at 50 to 225 °C, so it would probably just condense there. The model doesn't let it, so any growth there may be false."}, {"member": "SiH3Cl", "note": "None up to 923 K in RPBE. With shared crowding, 773 K. In rev-vdW-DF2 ZrF4's dose is over 10,000 times its vapour pressure at 50 to 225 °C, so it would probably just condense there. The model doesn't let it, so any growth there may be false.", "rev-vdW-DF2": 598.0, "optB88-vdW": 623.0}, {"member": "SiH3N(CH3)2", "note": "None up to 923 K in rev-vdW-DF2, r²SCAN+rVV10, optB88-vdW and RPBE. The cycles already deposit from 773 K in rev-vdW-DF2 (solid C), 823 K in r²SCAN+rVV10 (solid C) and 748 K in optB88-vdW (solid C), and only the favouring of that solid keeps this from counting. How much of it would form wasn't calculated. In rev-vdW-DF2 ZrF4's dose is over 10,000 times its vapour pressure at 50 to 225 °C, so it would probably just condense there. The model doesn't let it, so any growth there may be false. Near or below the simulated amounts of N*, DFT's layers rebuild the face or react, so their saturation is unsure, and a real face may go on reacting."}, {"member": "SiH4", "note": "None up to 923 K in RPBE. With shared crowding, 773 K. In rev-vdW-DF2 ZrF4's dose is over 10,000 times its vapour pressure at 50 to 225 °C, so it would probably just condense there. The model doesn't let it, so any growth there may be false.", "rev-vdW-DF2": 598.0, "r²SCAN+rVV10": 623.0, "optB88-vdW": 598.0}, {"member": "SiH4 and then H2", "note": "None up to 923 K in RPBE. With shared crowding, 773 K. In rev-vdW-DF2 ZrF4's dose is over 10,000 times its vapour pressure at 50 to 225 °C, so it would probably just condense there. The model doesn't let it, so any growth there may be false.", "rev-vdW-DF2": 598.0, "r²SCAN+rVV10": 598.0, "optB88-vdW": 598.0}, {"member": "SiHCl3 and then H2", "note": "None up to 923 K in rev-vdW-DF2, r²SCAN+rVV10, optB88-vdW and RPBE. In rev-vdW-DF2 ZrF4's dose is over 10,000 times its vapour pressure at 50 to 225 °C, so it would probably just condense there. The model doesn't let it, so any growth there may be false. In rev-vdW-DF2 at 375 °C a dose converts or removes nearly all of the main solid in the one layer within reach, so with a deeper reach it might go on. Near or below the simulated amounts of Cl*, DFT's layers rebuild the face or react, so their saturation is unsure, and a real face may go on reacting."}]}, {"quantity": "the width of the film's window of self-limited growth up to 400 °C, in K (25 for each temperature in it)", "methods_and_checks": ["Our own mean-field simulations of thermal ALD on one face of the film, every 25 °C from 50 to 650 °C, with rate constants from plane-wave DFT: rev-vdW-DF2's structures and vibrations, and each functional's single points. The model has only the film's own surface and buries free carbon only where a quantity says so, so it can miss the decomposition that ends a real window. It assumes that by-products never return, so that an uphill cycle can run, that a dose of Si or B limits itself, and that just one layer of a compound film can react in a cycle, and mixes freely. It also assumes that H and a co-reactant's own species don't crowd the precursor's, though in DFT's layers they do. Many windows rest on that, so a note gives rev-vdW-DF2's value with shared crowding where it differs. Each cycle has its own list of steps, whose choice can change a carbon-bearing precursor's growth hundreds of times, and decide whether there is any. A full layer can jam, since a step's products need their whole size in it, which can give a false lack of growth. Growth can be very sensitive to those sizes: making one residue 7% smaller cut one cycle's a hundredfold, and giving fragments that differ only in H their own sizes, in place of one, moved some onsets by over 200 K, in several functionals alike. Growth counts as the film's where it's near its composition, the precursor doesn't go on depositing with its residues, and no one foreign solid stays favoured, with over one atom a nm² of its foreign elements on the face, through all the doses (in unlimited growth, the precursor's) of the last cycle, or of most of the last ones where they swing. One usually is after some dose, so a real film may be impure. Growth doesn't count as self-limited where a longer dose of the precursor, or of a co-reactant with Al or Zn, was found to raise the deposit steeply, to several layers. All four functionals put every checked deposition from a halide, a carbonyl or RuO4 too far uphill, by about half of its enthalpy's mean size, so a lack of growth, or etching, may be false even where they agree. This model missed our pass mark against published processes (70% of each outcome right, and temperatures within 50 K, better than guessing their median and 75% in order). So did an earlier version, whose cases guided its changes. It ran at its own doses, on flat faces, and is fitted to no case, but wasn't built blind to any. Growth counted, self-limited or not, at any temperature that the paper tried, unless one foreign solid stayed favoured. The figures are rev-vdW-DF2's. Its new cases are too few for a pass. Of 6 processes that grew the metal, it grew it in 3, but all of those are just old cases with one more dose. In 6 that grew an oxide or a nitride, it grew no metal, but nothing else either. For 7 precursors, its temperatures of decomposition were a mean 219 K from the published ones (42% of the absolute temperature; +162 K with its sign), or 120 K (23%; +40 K) if their carbon can become graphite, against 85 K for guessing their median. Many of the published ones are only upper bounds, and one is disputed. On the old cases, which are no test of the changes, it grew the metal in 19 of the 24 that did (RPBE in 4, and rev-vdW-DF2 in 2 if every adsorbate crowds every other), and wrongly in 3 of the 11 that didn't. It was off by 78 K (16%; +58 K) in 18 lowest reported temperatures of growth, against 47 K for guessing, and by 267 K (50%; +255 K) in 8 of decomposition, or 126 K (24%; +37 K) with graphite, against 86 K. Temperatures outside 50 to 650 °C count as those ends, and without graphite 9 of the 15 precursors didn't decompose below 650 °C. Most of the processes that grew the metal burn the ligands of Ru, Rh or Ir, and none confirms the model's growth from a chloride, or of a silicide or an aluminide. The model also missed our pass mark on published processes for Co, Cu, Ni, Pt, W and four nitrides, with no silicide or aluminide among them. They were listed beforehand, but the model was then changed after runs on closely related cycles, and a few weren't calculated. In rev-vdW-DF2 it grew the metal in 13 of 15 that did (7 if every adsorbate crowds every other, and 4 in RPBE), though two of those were only a Cu precursor's own decomposition. The count stayed at 13 until more of nitrogen's steps were added, which made it 14, but that came after these results had been seen, so the gain is no test. It grew the metal in just 2 of 12 more that had been set aside as poorer tests. It grew a conducting nitride in 2 of 10 that did, and only from 450 °C. Of 28 that gave an oxide, another nitride or nothing, it wrongly grew the conductor in 11 (4 with that crowding), and nothing in 14. With O₂ or O₃ as the only co-reactant, all 12 processes of Co, Cu, Ni and W really gave oxides, but it gave the metal in 7. It was off by a mean 122 K (23% of the absolute temperature; +89 K with its sign) in 11 lowest reported temperatures of growth, most of all on the nitrides, against 79 K for guessing their median. In 11 temperatures of decomposition, many only bounds and none on Cu or Ni, it was off by 264 K (51%; +264 K), or 135 K (26%; +84 K) with graphite, against 66 K. Those figures count as 650 °C the 2 that didn't grow below that, and the 7 that didn't decompose (1 with graphite)."], "members": [{"member": "Si2Cl6 and then H2", "note": "In rev-vdW-DF2 ZrF4's dose is over 10,000 times its vapour pressure at 50 to 225 °C, so it would probably just condense there. The model doesn't let it, so any growth there may be false.", "rev-vdW-DF2": 0.0, "r²SCAN+rVV10": 0.0, "optB88-vdW": 0.0, "RPBE": 0.0}, {"member": "Si2H6", "note": "With shared crowding, 0 K. In rev-vdW-DF2 ZrF4's dose is over 10,000 times its vapour pressure at 50 to 225 °C, so it would probably just condense there. The model doesn't let it, so any growth there may be false.", "RPBE": 0.0}, {"member": "Si3H8", "note": "With shared crowding, 0 K. In rev-vdW-DF2 ZrF4's dose is over 10,000 times its vapour pressure at 50 to 225 °C, so it would probably just condense there. The model doesn't let it, so any growth there may be false.", "RPBE": 0.0}, {"member": "SiCl4 and then H2", "note": "In rev-vdW-DF2 ZrF4's dose is over 10,000 times its vapour pressure at 50 to 225 °C, so it would probably just condense there. The model doesn't let it, so any growth there may be false.", "rev-vdW-DF2": 0.0, "r²SCAN+rVV10": 0.0, "optB88-vdW": 0.0, "RPBE": 0.0}, {"member": "SiH2Cl2", "note": "In rev-vdW-DF2 ZrF4's dose is over 10,000 times its vapour pressure at 50 to 225 °C, so it would probably just condense there. The model doesn't let it, so any growth there may be false.", "rev-vdW-DF2": 0.0, "optB88-vdW": 0.0, "RPBE": 0.0}, {"member": "SiH2I2", "note": "In rev-vdW-DF2 ZrF4's dose is over 10,000 times its vapour pressure at 50 to 225 °C, so it would probably just condense there. The model doesn't let it, so any growth there may be false.", "rev-vdW-DF2": 0.0, "RPBE": 0.0}, {"member": "SiH3CH3", "note": "ZrF3 leaves as fast as its vapour pressure in the model allows at 525 °C in r²SCAN+rVV10. That rate is an upper bound, and the pressure can be several powers of ten off, so any etching, onset or end of growth there is unsure. In rev-vdW-DF2 ZrF4's dose is over 10,000 times its vapour pressure at 50 to 225 °C, so it would probably just condense there. The model doesn't let it, so any growth there may be false.", "rev-vdW-DF2": 0.0, "r²SCAN+rVV10": 0.0, "optB88-vdW": 0.0, "RPBE": 0.0}, {"member": "SiH3Cl", "note": "With shared crowding, 0 K. In rev-vdW-DF2 ZrF4's dose is over 10,000 times its vapour pressure at 50 to 225 °C, so it would probably just condense there. The model doesn't let it, so any growth there may be false.", "RPBE": 0.0}, {"member": "SiH3N(CH3)2", "note": "In rev-vdW-DF2 ZrF4's dose is over 10,000 times its vapour pressure at 50 to 225 °C, so it would probably just condense there. The model doesn't let it, so any growth there may be false. Near or below the simulated amounts of N*, DFT's layers rebuild the face or react, so their saturation is unsure, and a real face may go on reacting.", "rev-vdW-DF2": 0.0, "r²SCAN+rVV10": 0.0, "optB88-vdW": 0.0, "RPBE": 0.0}, {"member": "SiH4", "note": "With shared crowding, 0 K. In rev-vdW-DF2 ZrF4's dose is over 10,000 times its vapour pressure at 50 to 225 °C, so it would probably just condense there. The model doesn't let it, so any growth there may be false.", "RPBE": 0.0}, {"member": "SiH4 and then H2", "note": "With shared crowding, 0 K. In rev-vdW-DF2 ZrF4's dose is over 10,000 times its vapour pressure at 50 to 225 °C, so it would probably just condense there. The model doesn't let it, so any growth there may be false.", "RPBE": 0.0}, {"member": "SiHCl3 and then H2", "note": "In rev-vdW-DF2 ZrF4's dose is over 10,000 times its vapour pressure at 50 to 225 °C, so it would probably just condense there. The model doesn't let it, so any growth there may be false. In rev-vdW-DF2 at 375 °C a dose converts or removes nearly all of the main solid in the one layer within reach, so with a deeper reach it might go on. Near or below the simulated amounts of Cl*, DFT's layers rebuild the face or react, so their saturation is unsure, and a real face may go on reacting.", "rev-vdW-DF2": 0.0, "r²SCAN+rVV10": 0.0, "optB88-vdW": 0.0, "RPBE": 0.0}]}]}